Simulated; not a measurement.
{"property": "local vibrational modes of a defect", "host": "wurtzite AlN", "formula": "AlN", "defect": "B on a site of Al paired with Si on a site of Al", "symbol": "B_Al–Si_Al", "charge": "+1", "space_group_of_the_host": "P6_3mc", "series": ["Local modes of B on a site of Al paired with another defect, in wurtzite AlN", "Local modes of B_Al–Si_Al in wurtzite AlN, by charge", "Local modes of B_Al–Si_Al(+1) across hosts"], "method": "Every value is calculated by DFT, and not measured, in the plane-wave PAW program VASP 6.6.1, and is in the meta-GGA r²SCAN unless it's under another method's name. The cell has 72 sites, on the lattice of r²SCAN in our DFT code, with one mean-value k-point, a cutoff of 500 eV and the PAW files Al, B_GW, N_GW_new and Si. Its charge has a uniform background, and its forces no correction for that. Each run began with a rough one in PBEsol, from neutral atoms, whose mismatch in charge can set off a BRMIX warning there. The form and spin that it starts from were the lowest at this charge in HSE06, in a search of many sites, shapes and spins in our DFT code, on an earlier build, in which this charge is stable for some Fermi levels. That leaves out states whose carrier spreads into the host's bands. Such a search misses a lower form in about 4% of cases. r²SCAN relaxed that start, and moved each light atom (B#1 and Si#2) by ±0.02 Å along three axes. The other force constants began as the perfect supercell's in r²SCAN, with guessed springs for new bonds. Those that a local mode needs were then calculated, by further moves along it, until at least 95% of it lay along calculated moves. That analysis is by our own code. To compare methods, the screened hybrid HSE06 and the GGAs PBEsol and RPBE were each set to relax the defect in that cell, and to move it there along the highest of those modes, up to three (only the highest of a degenerate set), allowing for a small change in their shape. All keep that one lattice. Each method's own would change its values. There is no dispersion term, spin–orbit coupling, temperature or zero-point expansion of the lattice.", "lab_check": "For modes of heavier atoms, r²SCAN passed a check against 45 measured lines in semiconductors, with none in an oxide. It found no mode for one. Its harmonic values of the rest were 2.0% off on average and 9% at worst, and its changes between defects in one host were 8% off, with the right sign in 269 of the 270 that were over 3%. HSE06 was about 2% off, and PBEsol and RPBE 3 to 4% too low. Over both H and heavier atoms, 45 isotope shifts were 4.6% off. Most of the measured lines were read in abstracts, reviews and tables, and no mode in a gap of the host's bands was among them.", "known_error": "In 95 defects in oxides, nitrides and other crystals with wide gaps, a cell of about twice this size changed local modes by 0.5% on average and 2.6% at most, but for one that relaxed otherwise. A 2×2×2 k-mesh changed those of about 120 defects by 0.2% on average and 3% at most. Harder PAW files at 950 eV changed 115 defects' modes by 0.5% on average and 7% at most. Moving every atom changed three defects' by at most 0.2%. A mode near a band's edge can count as local in one cell and not in another, and one can be missed if it's weakly localised, above all in a gap, or if it lies mostly on a displaced neighbour. Under 1,000 cm⁻¹ HSE06's values, which come from its forces, are now and then rough. ", "definitions": "A local mode here lies outside the perfect crystal's phonon bands (over 1% above their top, or in a gap and 2.5% clear of them), and has at least 30% of its kinetic energy on the light atoms and their neighbours. The defect's other atoms may have modes of their own, which are given apart, and only where they were calculated and lie over 2% above the bands. The point group is that of the atoms within about 3 Å of the defect, to 0.05 Å. Modes that it makes degenerate are given as one, at their mean, since the cell's shape and its k-points can split them, and can lower the point group too. Wavenumbers are harmonic unless they're called anharmonic, and are for each element's commonest isotope. Whether a mode shows in infrared absorption or Raman scattering isn't calculated. A light atom's force constants and own wavenumbers are with every other atom held, along its three principal axes, and aren't lines of a spectrum. Its quartiles are those of the wavenumbers among which its kinetic energy along that axis is shared once all atoms move. Inside the host's bands these are rough, since they rest mostly on the perfect crystal's force constants, and are no sharp lines. A small v is a vacancy.", "notes": ["PBEsol has no values, as by our test it relaxed to another structure, or put the unpaired electrons elsewhere.", "RPBE has no values, as by our test it relaxed to another structure, or put the unpaired electrons elsewhere."], "structure_in_r²SCAN": {"shape": "One B lies 0.40 Å from a 4-fold site of Al, with 3 N at 1.55 to 1.56 Å. One Si lies on a 4-fold site of Al, with 4 N at 1.72 to 1.79 Å. Those two atoms are 3.43 Å apart.", "point_group": "C1", "atoms_Å": {"B#1": "0.000 0.000 0.000", "Si#2": "-3.421 -0.216 -0.165", "N#3": "-0.253 -0.149 1.525", "N#4": "-0.256 1.395 -0.641", "N#5": "1.071 -0.929 -0.643", "N#6": "-2.055 -1.089 -0.735", "N#7": "-3.429 1.482 -0.718", "N#8": "-4.922 -1.032 -0.702", "N#9": "-3.426 -0.181 1.627", "N#10": "-1.853 2.477 -3.200"}, "largest_force_left_eV/Å": 0.006}, "electrons_in_r²SCAN": {"net_spin_μB": 0, "least_gap_within_one_spin_at_the_k_point_eV": 5.25, "energies_of_other_net_spins_above_it_unrelaxed_eV": {"2 μB": 5.08}}, "top_of_the_host's_phonon_bands_in_r²SCAN": "898 cm⁻¹, from the force constants of a perfect cell of 160 sites. Those lack the long-range field of the longest longitudinal optical waves, which may lie higher, or in a gap. Without that field a gap among the optical bands can also close, and a mode in it then isn't listed.", "local_modes": [{"r²SCAN_wavenumber_cm⁻¹": 933, "degeneracy": 1, "lies": "4% above the host's phonon bands, but so near them that the longest longitudinal optical waves, which the cell lacks, may reach it", "shares_of_its_kinetic_energy": {"B#1": 0.31, "N#6": 0.25, "Si#2": 0.08, "N#4": 0.05, "N#5": 0.04, "N#3": 0.04}, "moves_for_a_longest_of_1": {"B#1": "-0.45 0.82 0.34", "Si#2": "-0.22 0.20 0.10", "N#3": "0.15 -0.24 -0.16", "N#4": "0.16 -0.31 -0.03", "N#5": "0.11 -0.28 -0.14", "N#6": "0.53 -0.52 -0.27", "N#8": "0.02 -0.08 -0.02", "N#9": "0.00 -0.07 0.03", "N#10": "-0.02 0.04 -0.08"}, "changes_of_bonds_with_those_moves": {"B#1–N#3": -0.5, "B#1–N#4": -0.96, "B#1–N#5": 1.25, "Si#2–N#6": 1.08, "Si#2–N#7": -0.17}, "direction_of_B#1's_move": "70° from the c axis", "isotopes_in_r²SCAN": [{"change": "¹⁰B in place of ¹¹B at B#1", "wavenumber_cm⁻¹": 951, "shift_cm⁻¹": 17.8}, {"change": "³⁰Si in place of ²⁸Si at Si#2", "wavenumber_cm⁻¹": 931, "shift_cm⁻¹": -2.1}, {"change": "¹⁵N in place of ¹⁴N at N#6", "wavenumber_cm⁻¹": 928, "shift_cm⁻¹": -5.7}], "by_method_cm⁻¹": {"r²SCAN": 933, "HSE06": 951}, "methods'_range_as_%_of_their_mean": 1.8}, {"r²SCAN_wavenumber_cm⁻¹": 922, "degeneracy": 1, "lies": "3% above the host's phonon bands, but so near them that the longest longitudinal optical waves, which the cell lacks, may reach it", "shares_of_its_kinetic_energy": {"B#1": 0.51, "N#3": 0.1, "N#4": 0.08, "N#5": 0.04}, "moves_for_a_longest_of_1": {"B#1": "0.07 0.45 -0.89", "Si#2": "0.03 0.03 -0.05", "N#3": "-0.04 -0.14 0.36", "N#4": "0.02 -0.21 0.27", "N#5": "-0.02 -0.09 0.22", "N#6": "-0.06 -0.02 0.13", "N#7": "-0.06 -0.05 0.04", "N#8": "-0.04 -0.04 -0.02", "N#9": "0.09 -0.02 0.03", "N#10": "-0.05 0.02 -0.08"}, "changes_of_bonds_with_those_moves": {"B#1–N#3": 1.3, "B#1–N#4": -1.06, "B#1–N#5": -0.19, "Si#2–N#6": -0.11, "Si#2–N#7": -0.1}, "direction_of_B#1's_move": "27° from the c axis", "isotopes_in_r²SCAN": [{"change": "¹⁰B in place of ¹¹B at B#1", "wavenumber_cm⁻¹": 946, "shift_cm⁻¹": 24.2}], "by_method_cm⁻¹": {"r²SCAN": 922, "HSE06": 945}, "methods'_range_as_%_of_their_mean": 2.5}, {"r²SCAN_wavenumber_cm⁻¹": 604, "degeneracy": 1, "lies": "in the gap between the host's phonon bands, from 577 to 623 cm⁻¹", "motion": "It's mostly a motion of other atoms, with under a tenth of its kinetic energy on B#1 and Si#2.", "shares_of_its_kinetic_energy": {"N#3": 0.28, "N#4": 0.1, "N#10": 0.07, "N#8": 0.06, "N#5": 0.03, "N#6": 0.02}, "moves_for_a_longest_of_1": {"B#1": "-0.14 -0.06 -0.05", "Si#2": "0.07 0.07 -0.07", "N#3": "-0.83 -0.42 -0.36", "N#4": "0.48 0.34 0.15", "N#5": "0.26 0.11 0.16", "N#6": "-0.06 0.01 -0.26", "N#7": "-0.06 0.02 0.03", "N#8": "0.00 -0.24 0.40", "N#9": "0.16 0.19 -0.02", "N#10": "0.04 -0.04 0.51"}, "changes_of_bonds_with_those_moves": {"B#1–N#3": -0.17, "B#1–N#4": 0.17}, "isotopes_in_r²SCAN": [{"change": "¹⁵N in place of ¹⁴N at N#3", "wavenumber_cm⁻¹": 598, "shift_cm⁻¹": -5.5}], "by_method_cm⁻¹": {"r²SCAN": 604, "HSE06": 600}, "methods'_range_as_%_of_their_mean": 0.6}, {"r²SCAN_wavenumber_cm⁻¹": 593, "degeneracy": 1, "lies": "in the gap between the host's phonon bands, from 577 to 623 cm⁻¹", "motion": "It's mostly a motion of other atoms, with under a tenth of its kinetic energy on B#1 and Si#2.", "shares_of_its_kinetic_energy": {"N#5": 0.35, "N#4": 0.24, "N#3": 0.04, "N#7": 0.02}, "moves_for_a_longest_of_1": {"B#1": "-0.06 -0.06 0.03", "Si#2": "0.01 -0.06 0.01", "N#3": "-0.12 -0.29 -0.07", "N#4": "-0.72 -0.39 -0.03", "N#5": "0.85 0.51 0.13", "N#6": "0.04 -0.08 -0.02", "N#7": "-0.17 0.06 0.15", "N#9": "0.00 -0.12 0.00", "N#10": "0.03 0.01 -0.09"}, "changes_of_bonds_with_those_moves": {"B#1–N#4": -0.17, "B#1–N#5": 0.25}}], "light_atoms_in_r²SCAN": [{"atom": "B#1", "neighbours_Å": {"N#3": 1.553, "N#4": 1.556, "N#5": 1.557}, "principal_axes": [{"axis": "-0.11 -0.41 0.90", "force_constant_eV/Å²": 24.6, "own_wavenumber_cm⁻¹": 780, "quartiles_cm⁻¹": [520, 920, 920]}, {"axis": "-0.53 0.79 0.30", "force_constant_eV/Å²": 24.4, "own_wavenumber_cm⁻¹": 776, "quartiles_cm⁻¹": [550, 890, 930]}, {"axis": "0.84 0.45 0.31", "force_constant_eV/Å²": 11.5, "own_wavenumber_cm⁻¹": 534, "quartiles_cm⁻¹": [320, 480, 690]}]}, {"atom": "Si#2", "neighbours_Å": {"N#6": 1.718, "N#7": 1.786, "N#8": 1.791, "N#9": 1.792}, "principal_axes": [{"axis": "-0.74 0.61 0.29", "force_constant_eV/Å²": 36.8, "own_wavenumber_cm⁻¹": 598, "quartiles_cm⁻¹": [340, 470, 800]}, {"axis": "-0.44 -0.77 0.46", "force_constant_eV/Å²": 29.9, "own_wavenumber_cm⁻¹": 539, "quartiles_cm⁻¹": [340, 480, 700]}, {"axis": "0.51 0.21 0.84", "force_constant_eV/Å²": 28.9, "own_wavenumber_cm⁻¹": 530, "quartiles_cm⁻¹": [290, 460, 690]}]}], "bonds_by_method_Å": {"mean from B#1 to N#3, N#4 and N#5": {"r²SCAN": 1.555, "HSE06": 1.55}, "mean from Si#2 to N#6 and N#7": {"r²SCAN": 1.752, "HSE06": 1.751}}, "host_crystal": {"primitive_cell_Å": ["3.1071 0.0000 0.0000", "-1.5536 2.6908 0.0000", "0.0000 0.0000 4.9789"], "supercell_matrices": {"72 sites": [[-3, -1, -1], [3, 1, -1], [0, -3, 1]]}}, "run_times": ["r²SCAN relaxation, force constants and local modes, in VASP, in the small cell (72 atoms): 3,512 s on 16 vCPUs (AMD EPYC).", "HSE06 relaxation and displacements, in VASP, in the small cell (72 atoms): 786 s on 16 vCPUs (Intel Xeon).", "PBEsol relaxation and displacements, in VASP, in the small cell (72 atoms): 798 s on 16 vCPUs (AMD EPYC).", "RPBE relaxation and displacements, in VASP, in the small cell (72 atoms): 355 s on 16 vCPUs (AMD EPYC).", "r²SCAN single point at another spin, in VASP, in the small cell (72 atoms): 192 s on 16 vCPUs (AMD EPYC)."]}